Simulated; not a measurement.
{"material": "Pnma TiSi(210) on Aea2 Si₂CN₄(100)", "family": "metals on semiconductors and insulators", "design": {"substrate": "Si2CN4", "film": "TiSi", "fit": 1}, "method": "One abrupt interface between two stoichiometric slabs in vacuum, at 0 K, with the film strained to the substrate. Indices are on the axes of each space group's standard setting. Each crystal was relaxed beforehand in r²SCAN+rVV10 in VASP. The learned potential PET-MAD ranked its faces and endings, and with D3 chose the arrangement, and but for magnetic metals and some other magnets set the film's thinning and inner displacements and each slab's far face, which DFT holds as they are. r²SCAN+rVV10 in our DFT code (PAW, 480 eV, dipole correction) relaxed up to 6 Å on each side of the interface, and the same atoms of each slab alone, for up to three pairs of endings. The values are those of the pair with the highest work of separation less the cost of its two cuts, which is the potential's less what the bare slabs gain in DFT. Band edges are those of the unstrained bulk crystals in HSE06, plus any spin–orbit shift from r²SCAN in VASP, lined up by the atoms' potentials in each slab's middle, and followed to the interface along any field there.", "check_against_measurements": {"summary": "The barriers were compared with published measurements on 249 pairs, whatever face was measured and with a pair's two barriers related by its measured gap, and were 0.45 eV off for electrons and 0.53 for holes (root mean square), with the largest misses on wide gaps. Their differences between two substrates under one metal beat predicting none, though for electrons only narrowly without the gaps of over 5 eV, but those between two metals on one substrate didn't: they were 0.44 eV off against 0.38, though 70% of those measured at 0.2 eV or more had the right sign. The works were compared with those of 62 pairs, mostly from liquid drops on ceramics or glass and then raised by 28% (the median by which the solid metals' calculated surface energies exceed their liquids' measured surface tensions), and were 0.76 J/m² too high on average, most of all on nitrides, SiC and diamond, and their differences were worse than predicting none (1.04 against 0.54 J/m²). The dipole is unchecked. Where two metals' barriers were calculated to differ by 0.65 eV or more, the measured difference was typically a third of that, so a ranking of metals is the calculation's, and may not hold in real contacts. The 25 electron barriers that were calculated at 0.6 eV or less, with 1.5 eV or more for holes, were 0.5 eV too low on average. About a fifth of the library was added after this comparison: most of its magnets, ordered alloys and semimetals, every crystal of over 24 atoms, and those with Pr, Nd or a noble gas. Eleven electron barriers with those metals, seven of them Cr's, were then 0.77 eV off, or 0.43 without Cr on BN, which was 2.2 eV too low. Three more were stopped unfinished.", "properties": {"electron barrier": {"bar": "missed, with an error in a change of substrate of 0.63 eV, against a bar of 0.40 and 1.31 for predicting no change", "least_change_taken_as_resolved": "0.65 eV"}, "hole barrier": {"bar": "missed, with an error in a change of substrate of 0.80 eV, against a bar of 0.40 and 1.71 for predicting no change", "least_change_taken_as_resolved": "0.8 eV"}}, "failed": {"a barrier's change between two metals on one substrate": "an error of 0.44 eV, against a bar of 0.40 and 0.38 for predicting no change", "work of separation": "an error in a change of 1.04 J/m², against a bar of 0.45 and 0.54 for predicting no change"}}, "known_limit": "Against measurements of liquid metals on crystals with a gap, this method's works of separation did worse than predicting no change. They are those of ideal, clean faces, and can be many times the measured ones, above all on diamond, SiC and nitrides. Our DFT code often warns that a k-mesh, which is shifted off Γ, lacks the crystal's symmetry. For 107 bulk crystals with that warning, the HSE06 gaps were within 0.1 eV of VASP's. Its effect on the slabs is untested.", "warnings": ["Nothing tests how far the two crystals would react in time, or whether this interface could be grown. Other faces, endings or oxygen contents can give very different values."], "substrate": {"formula": "Si2CN4", "space_group": "Aea2", "lattice_lengths_A": [5.447, 13.937, 4.835], "face": "(100)", "cells_in_the_ending": 1, "outer_planes_before_relaxing": "SiN, CN₂ at 0.7 Å, SiN at 1.3 Å, SiN at 2.8 Å", "on_the_relaxed_bare_face": "each element's outermost atom lies at a depth of 0.0 Å for N, 0.4 Å for C and 0.5 Å for Si", "hse06_gap_eV": 5.77, "r2scan_rvv10_gap_without_spin_orbit_coupling_eV": 4.9, "spin_orbit_coupling_included": false, "bare_ionisation_energy_eV": 7.69, "bare_electron_affinity_eV": 1.92}, "film": {"formula": "TiSi", "space_group": "Pnma", "lattice_lengths_A": [6.5, 3.627, 4.988], "face": "(210)", "cells_in_the_ending": 1, "outer_planes_before_relaxing": "Ti₂Si₂, Ti₂Si₂ at 0.7 Å, Ti₂Si₂ at 2.5 Å", "on_the_relaxed_bare_face": "each element's outermost atom lies at a depth of 0.0 Å for Si and 0.4 Å for Ti", "note": "The lattice lengths are the unstrained crystal's, and the bare levels the strained film's.", "bare_work_function_eV": 4.47}, "fit": "2 cells of TiSi(210) on 3 of Si₂CN₄(100), with [001] along [01-3], in 101.1 Å² and 227 atoms; the film is strained by +4.4% and −0.4% in the plane and −0.4% along its normal", "values": {"electron_barrier_eV": 2.86, "hole_barrier_eV": 2.91, "work_of_separation_J_per_m2": 1.37, "shortest_distance_across_A": 1.83, "interface_dipole_eV": -0.31}, "standard_errors": {}, "definitions": {"electron_barrier_eV": "The substrate's conduction edge less the Fermi level.", "hole_barrier_eV": "The Fermi level less the substrate's valence edge.", "work_of_separation_J_per_m2": "The energy to part the interface into two relaxed slabs, with the film still strained.", "shortest_distance_across_A": "The shortest distance between an atom of the substrate and one of the film.", "interface_dipole_eV": "How far joining raises the film's levels against the substrate's, from where a common vacuum level puts them."}, "search": ["the learned potential PET-MAD, with D3's dispersion, relaxed 32 placings, and has a work of separation of 1.57 J/m² for this one", "Si₂CN₄ ends, before relaxing and in one cell of its face, in SiN, CN₂ at 0.7 Å, SiN at 1.3 Å, SiN at 2.8 Å", "TiSi ends, before relaxing and in one cell of its face, in Ti₂Si₂, Ti₂Si₂ at 0.7 Å, Ti₂Si₂ at 2.5 Å"], "other_endings": [], "bonding": "shortest distance across 1.83 Å (Si–N, the film's atom first); contacts within 1.17 times their covalent radii and 0.7 Å of both atoms' shortest: Si–N 1.0 per nm² at 1.83 Å, Ti–N 5.9 per nm² at 1.96–2.57 Å, Si–Si 2.0 per nm² at 2.35–2.51 Å, Ti–Si 4.0 per nm² at 2.49–2.99 Å", "structure": {"cell_A": [[7.253, 6.968, 0.0], [-7.253, 6.968, 0.0], [0.0, 0.0, 43.2]], "symbols": "N Si N C N Si N N Si N C N Si N N Si N C N Si N N Si N C N Si N N Si N C N Si N N Si N C N Si N N Si N C N Si N N Si N C N Si N N Si N C N Si N N Si N C N Si N N Si N C N Si N N Si N C N Si N N Si N C N Si N N Si N C N Si N N Si N C N Si N N Si N C N Si N N Si N C N Si N N Si N C N Si N N Si N C N Si N N Si N C N Si N N Si N C N Si N Si Si Ti Ti Ti Ti Si Si Si Si Ti Ti Ti Ti Si Si Si Si Ti Ti Ti Ti Si Si Si Si Ti Ti Ti Ti Si Si Si Si Ti Ti Ti Ti Si Si Si Si Ti Ti Ti Ti Si Si Si Si Ti Ti Ti Ti Si Si Si Si Ti Ti Ti Ti Si Si Si Si Ti Ti Ti Ti Si Si Si Si Ti Ti Ti Ti Si Si", "substrate_atoms": 147, "positions_from_the_learned_potential_A": [[1.68, 9.65, 6.71], [0.19, 9.3, 7.2], [-0.53, 7.8, 7.13], [-0.29, 6.6, 7.17], [-4.99, 5.42, 7.2], [2.4, 10.76, 7.73], [-0.75, 10.46, 8.0], [1.68, 10.71, 9.34], [0.0, 11.07, 9.46], [-0.27, 12.73, 9.64], [2.2, 6.93, 9.94], [2.19, 8.1, 10.23], [2.42, 9.76, 10.57], [-0.75, 10.16, 10.73], [1.68, 10.14, 12.08], [0.01, 9.78, 12.23], [-0.27, 8.16, 12.62], [-0.24, 6.97, 12.76], [-5.11, 5.77, 12.9], [2.42, 11.12, 13.28], [-0.74, 10.77, 13.44], [1.68, 10.77, 14.8], [0.01, 11.12, 14.96], [-0.27, 12.74, 15.34], [2.18, 6.97, 15.48], [2.14, 8.16, 15.62], [2.42, 9.78, 16.01], [-0.74, 10.14, 16.16], [1.68, 10.14, 17.53], [0.01, 9.78, 17.68], [-0.27, 8.16, 18.06], [-0.24, 6.97, 18.21], [-5.11, 5.77, 18.35], [2.42, 11.12, 18.73], [-0.74, 10.77, 18.89], [1.7, 10.74, 20.26], [0.01, 11.05, 20.41], [-0.26, 12.66, 20.92], [2.21, 6.88, 20.9], [2.22, 8.08, 20.93], [2.44, 9.68, 21.41], [-0.72, 9.95, 21.53], [1.66, 9.93, 22.95], [0.02, 9.41, 22.99], [0.03, 7.64, 23.06], [0.37, 6.58, 23.5], [-4.96, 5.59, 24.1], [2.31, 10.78, 24.33], [-0.88, 10.1, 24.25], [-3.15, 9.65, 6.71], [-4.64, 9.3, 7.2], [-5.37, 7.8, 7.13], [-5.12, 6.6, 7.17], [4.68, 5.42, 7.2], [-2.44, 10.76, 7.73], [1.66, 3.5, 8.0], [-3.16, 10.71, 9.34], [2.42, 4.1, 9.46], [2.15, 5.76, 9.64], [-2.63, 6.93, 9.94], [-2.65, 8.1, 10.23], [-2.41, 9.76, 10.57], [1.67, 3.19, 10.73], [-3.15, 10.14, 12.08], [2.42, 2.82, 12.23], [-5.11, 8.16, 12.62], [-5.08, 6.97, 12.76], [4.56, 5.77, 12.9], [-2.41, 11.12, 13.28], [1.68, 3.8, 13.44], [-3.15, 10.77, 14.8], [2.42, 4.15, 14.96], [2.14, 5.77, 15.34], [-2.66, 6.97, 15.48], [-2.69, 8.16, 15.62], [-2.41, 9.78, 16.01], [1.68, 3.17, 16.16], [-3.15, 10.14, 17.53], [2.42, 2.82, 17.68], [-5.11, 8.16, 18.06], [-5.08, 6.97, 18.21], [4.56, 5.77, 18.35], [-2.41, 11.12, 18.73], [1.68, 3.8, 18.89], [-3.16, 10.74, 20.24], [2.41, 4.08, 20.41], [2.13, 5.68, 20.91], [-2.64, 6.86, 20.86], [-2.64, 8.06, 20.8], [-2.4, 9.65, 21.32], [1.65, 3.04, 21.56], [-3.21, 9.92, 22.84], [2.42, 2.4, 22.96], [-4.86, 7.64, 22.8], [-4.91, 6.62, 23.42], [4.93, 5.61, 23.7], [-2.41, 10.85, 24.03], [1.58, 2.81, 24.37], [-0.73, 2.68, 6.71], [-2.22, 2.33, 7.2], [4.3, 7.8, 7.13], [4.55, 6.6, 7.17], [-0.15, 5.42, 7.2], [-0.02, 3.79, 7.73], [-3.17, 3.5, 8.0], [-0.74, 3.74, 9.34], [-2.42, 4.1, 9.46], [-2.69, 5.76, 9.64], [7.04, 6.93, 9.94], [-0.23, 1.13, 10.23], [0.0, 2.79, 10.57], [-3.16, 3.19, 10.73], [-0.74, 3.17, 12.08], [-2.41, 2.82, 12.23], [4.56, 8.16, 12.62], [4.59, 6.97, 12.76], [-0.27, 5.77, 12.9], [0.01, 4.15, 13.28], [-3.15, 3.8, 13.44], [-0.74, 3.8, 14.8], [-2.41, 4.15, 14.96], [-2.69, 5.77, 15.34], [7.01, 6.97, 15.48], [-0.27, 1.2, 15.62], [0.01, 2.82, 16.01], [-3.15, 3.17, 16.16], [-0.74, 3.17, 17.53], [-2.41, 2.82, 17.68], [4.56, 8.16, 18.06], [4.59, 6.97, 18.21], [-0.27, 5.77, 18.35], [0.01, 4.15, 18.73], [-3.15, 3.8, 18.89], [-0.75, 3.75, 20.24], [-2.42, 4.08, 20.41], [-2.71, 5.66, 20.96], [6.97, 6.89, 21.02], [-0.38, 1.11, 21.18], [-0.03, 2.75, 21.43], [-3.14, 3.03, 21.62], [-0.77, 3.24, 22.95], [-2.38, 2.72, 23.12], [4.85, 8.05, 23.74], [4.89, 6.82, 23.68], [0.78, 5.49, 23.96], [0.23, 3.83, 24.21], [-3.17, 3.49, 24.44], [-2.72, 7.74, 36.49], [0.16, 3.55, 36.49], [-5.3, 8.66, 36.09], [-0.76, 6.06, 36.07], [-0.46, 9.15, 35.67], [2.31, 4.83, 35.68], [-3.01, 9.99, 35.79], [1.47, 7.31, 35.82], [2.6, 2.74, 33.94], [-1.89, 5.41, 33.95], [0.03, 3.58, 33.86], [-2.74, 7.9, 33.84], [-2.38, 11.05, 33.35], [0.33, 6.69, 33.36], [2.33, 4.97, 33.18], [-0.56, 9.15, 33.18], [0.59, 4.6, 31.56], [-3.83, 7.34, 31.56], [-1.96, 5.47, 31.42], [2.55, 2.84, 31.41], [2.87, 5.98, 30.93], [-1.64, 8.61, 30.94], [0.33, 6.84, 30.82], [-2.52, 11.06, 30.82], [-1.41, 6.47, 29.18], [1.46, 2.28, 29.09], [-3.94, 7.38, 29.0], [0.57, 4.74, 28.94], [0.91, 7.87, 28.61], [-3.58, 10.5, 28.54], [-1.66, 8.71, 28.41], [2.78, 6.01, 28.4], [-3.35, 8.41, 26.61], [-0.56, 4.17, 26.51], [1.41, 2.32, 26.4], [-1.41, 6.65, 26.7], [-1.01, 9.81, 26.18], [1.6, 5.54, 26.15], [3.65, 3.82, 26.03], [0.76, 7.99, 26.07], [0.91, 11.22, 36.49], [3.78, 7.03, 36.49], [-1.68, 12.14, 36.09], [2.86, 9.55, 36.07], [-4.08, 5.67, 35.67], [-1.32, 1.35, 35.68], [-6.63, 6.5, 35.79], [-2.16, 3.83, 35.82], [6.22, 6.22, 33.94], [1.74, 8.89, 33.95], [3.65, 7.07, 33.86], [0.88, 11.39, 33.84], [-6.0, 7.57, 33.35], [-3.3, 3.2, 33.36], [-1.3, 1.49, 33.18], [-4.18, 5.66, 33.18], [4.21, 8.08, 31.56], [-0.21, 10.83, 31.56], [1.67, 8.96, 31.42], [6.17, 6.33, 31.41], [-0.76, 2.49, 30.93], [-5.27, 5.12, 30.94], [-3.27, 3.37, 30.8], [-6.13, 7.6, 30.81], [2.22, 9.99, 29.21], [5.07, 5.78, 29.2], [-0.32, 10.86, 29.05], [4.2, 8.24, 28.99], [-2.72, 4.34, 28.46], [0.0, 0.05, 28.59], [-5.29, 5.26, 28.43], [-0.84, 2.5, 28.3], [0.24, 11.96, 26.72], [3.04, 7.66, 26.65], [5.01, 5.88, 26.74], [2.16, 10.13, 26.76], [-4.77, 6.27, 26.18], [5.2, 8.86, 26.03], [-0.04, 0.25, 26.0], [-2.84, 4.57, 25.84]], "relaxed_positions_A": [[1.68, 9.65, 6.71], [0.19, 9.3, 7.2], [-0.53, 7.8, 7.13], [-0.29, 6.6, 7.17], [-4.99, 5.42, 7.2], [2.4, 10.76, 7.73], [-0.75, 10.46, 8.0], [1.68, 10.71, 9.34], [0.0, 11.07, 9.46], [-0.27, 12.73, 9.64], [2.2, 6.93, 9.94], [2.19, 8.1, 10.23], [2.42, 9.76, 10.57], [-0.75, 10.16, 10.73], [1.68, 10.14, 12.08], [0.01, 9.78, 12.23], [-0.27, 8.16, 12.62], [-0.24, 6.97, 12.76], [-5.11, 5.77, 12.9], [2.42, 11.12, 13.28], [-0.74, 10.77, 13.44], [1.68, 10.77, 14.8], [0.01, 11.12, 14.96], [-0.27, 12.74, 15.34], [2.18, 6.97, 15.48], [2.14, 8.16, 15.62], [2.42, 9.78, 16.01], [-0.74, 10.14, 16.16], [1.68, 10.14, 17.53], [0.01, 9.78, 17.68], [-0.27, 8.16, 18.06], [-0.24, 6.97, 18.21], [-5.11, 5.77, 18.35], [2.42, 11.12, 18.73], [-0.74, 10.77, 18.89], [1.7, 10.74, 20.26], [0.01, 11.05, 20.42], [-0.26, 12.67, 20.89], [2.2, 6.89, 20.88], [2.25, 8.09, 20.88], [2.43, 9.69, 21.43], [-0.72, 9.95, 21.53], [1.66, 9.89, 22.96], [0.0, 9.4, 23.01], [-0.02, 7.62, 23.05], [0.35, 6.57, 23.49], [-4.93, 5.51, 23.97], [2.32, 10.73, 24.37], [-0.9, 10.13, 24.24], [-3.15, 9.65, 6.71], [-4.64, 9.3, 7.2], [-5.37, 7.8, 7.13], [-5.12, 6.6, 7.17], [4.68, 5.42, 7.2], [-2.44, 10.76, 7.73], [1.66, 3.5, 8.0], [-3.16, 10.71, 9.34], [2.42, 4.1, 9.46], [2.15, 5.76, 9.64], [-2.63, 6.93, 9.94], [-2.65, 8.1, 10.23], [-2.41, 9.76, 10.57], [1.67, 3.19, 10.73], [-3.15, 10.14, 12.08], [2.42, 2.82, 12.23], [-5.11, 8.16, 12.62], [-5.08, 6.97, 12.76], [4.56, 5.77, 12.9], [-2.41, 11.12, 13.28], [1.68, 3.8, 13.44], [-3.15, 10.77, 14.8], [2.42, 4.15, 14.96], [2.14, 5.77, 15.34], [-2.66, 6.97, 15.48], [-2.69, 8.16, 15.62], [-2.41, 9.78, 16.01], [1.68, 3.17, 16.16], [-3.15, 10.14, 17.53], [2.42, 2.82, 17.68], [-5.11, 8.16, 18.06], [-5.08, 6.97, 18.21], [4.56, 5.77, 18.35], [-2.41, 11.12, 18.73], [1.68, 3.8, 18.89], [-3.15, 10.75, 20.24], [2.41, 4.09, 20.42], [2.1, 5.69, 20.88], [-2.65, 6.88, 20.81], [-2.63, 8.08, 20.71], [-2.4, 9.65, 21.32], [1.65, 3.02, 21.54], [-3.21, 9.87, 22.82], [2.42, 2.34, 22.93], [-4.86, 7.59, 22.73], [-4.9, 6.54, 23.33], [4.9, 5.59, 23.53], [-2.43, 10.86, 24.01], [1.59, 2.76, 24.33], [-0.73, 2.68, 6.71], [-2.22, 2.33, 7.2], [4.3, 7.8, 7.13], [4.55, 6.6, 7.17], [-0.15, 5.42, 7.2], [-0.02, 3.79, 7.73], [-3.17, 3.5, 8.0], [-0.74, 3.74, 9.34], [-2.42, 4.1, 9.46], [-2.69, 5.76, 9.64], [7.04, 6.93, 9.94], [-0.23, 1.13, 10.23], [0.0, 2.79, 10.57], [-3.16, 3.19, 10.73], [-0.74, 3.17, 12.08], [-2.41, 2.82, 12.23], [4.56, 8.16, 12.62], [4.59, 6.97, 12.76], [-0.27, 5.77, 12.9], [0.01, 4.15, 13.28], [-3.15, 3.8, 13.44], [-0.74, 3.8, 14.8], [-2.41, 4.15, 14.96], [-2.69, 5.77, 15.34], [7.01, 6.97, 15.48], [-0.27, 1.2, 15.62], [0.01, 2.82, 16.01], [-3.15, 3.17, 16.16], [-0.74, 3.17, 17.53], [-2.41, 2.82, 17.68], [4.56, 8.16, 18.06], [4.59, 6.97, 18.21], [-0.27, 5.77, 18.35], [0.01, 4.15, 18.73], [-3.15, 3.8, 18.89], [-0.75, 3.76, 20.24], [-2.42, 4.09, 20.42], [-2.73, 5.68, 20.91], [6.95, 6.9, 21.0], [-0.41, 1.13, 21.13], [-0.03, 2.76, 21.44], [-3.14, 3.07, 21.63], [-0.76, 3.22, 22.96], [-2.38, 2.71, 23.13], [4.77, 8.01, 23.63], [4.84, 6.79, 23.55], [0.77, 5.48, 23.93], [0.27, 3.8, 24.24], [-3.13, 3.44, 24.49], [-2.76, 7.74, 36.52], [0.11, 3.55, 36.51], [-5.35, 8.66, 36.11], [-0.81, 6.07, 36.09], [-0.5, 9.16, 35.69], [2.26, 4.84, 35.7], [-3.05, 9.99, 35.82], [1.42, 7.32, 35.84], [2.55, 2.74, 33.97], [-1.93, 5.41, 33.97], [-0.02, 3.59, 33.88], [-2.78, 7.91, 33.87], [-2.42, 11.06, 33.38], [0.28, 6.69, 33.39], [2.28, 4.98, 33.2], [-0.6, 9.15, 33.21], [0.54, 4.6, 31.59], [-3.88, 7.35, 31.59], [-2.0, 5.48, 31.45], [2.5, 2.85, 31.44], [2.82, 5.98, 30.96], [-1.69, 8.61, 30.97], [0.28, 6.84, 30.83], [-2.57, 11.06, 30.83], [-1.47, 6.51, 29.2], [1.4, 2.3, 29.11], [-3.99, 7.41, 29.01], [0.51, 4.76, 28.95], [0.83, 7.93, 28.62], [-3.64, 10.54, 28.54], [-1.74, 8.75, 28.42], [2.71, 6.06, 28.41], [-3.4, 8.43, 26.57], [-0.61, 4.22, 26.55], [1.31, 2.38, 26.38], [-1.46, 6.68, 26.7], [-1.06, 9.85, 26.17], [1.53, 5.6, 26.15], [3.58, 3.85, 26.01], [0.69, 8.01, 26.1], [0.86, 11.22, 36.52], [3.74, 7.03, 36.51], [-1.72, 12.15, 36.11], [2.82, 9.55, 36.09], [-4.12, 5.67, 35.69], [-1.36, 1.35, 35.7], [-6.68, 6.51, 35.82], [-2.2, 3.83, 35.84], [6.18, 6.22, 33.97], [1.69, 8.9, 33.97], [3.61, 7.07, 33.88], [0.84, 11.39, 33.87], [-6.05, 7.57, 33.38], [-3.34, 3.21, 33.39], [-1.34, 1.49, 33.2], [-4.23, 5.67, 33.21], [4.17, 8.09, 31.59], [-0.25, 10.83, 31.59], [1.63, 8.96, 31.45], [6.13, 6.33, 31.44], [-0.8, 2.5, 30.96], [-5.31, 5.13, 30.97], [-3.32, 3.38, 30.81], [-6.18, 7.6, 30.81], [2.15, 10.03, 29.24], [4.99, 5.81, 29.23], [-0.39, 10.9, 29.07], [4.14, 8.28, 29.0], [-2.81, 4.39, 28.5], [-0.08, 0.08, 28.59], [-5.36, 5.31, 28.44], [-0.91, 2.53, 28.31], [0.15, 12.02, 26.73], [2.97, 7.71, 26.67], [4.9, 5.92, 26.77], [2.08, 10.2, 26.79], [-4.84, 6.25, 26.14], [5.08, 8.93, 26.02], [-0.12, 0.28, 25.97], [-2.86, 4.62, 25.86]], "largest_force_eV_per_A": 0.039}, "run_times": ["structure search with the learned potential PET-MAD and D3 (227 atoms): 557 s on 16 vCPUs (Intel Xeon).", "r²SCAN+rVV10 potentials and edges of a bulk crystal in our DFT code (14 atoms): 5 s on 16 vCPUs (AMD EPYC).", "HSE06 band edges of a bulk crystal in our DFT code (14 atoms): 16 s on 16 vCPUs (AMD EPYC).", "r²SCAN+rVV10 relaxation of a slab in our DFT code, 3 runs (80 to 227 atoms): 38 to 1,714 s each on 16 vCPUs (AMD EPYC).", "r²SCAN+rVV10 single point of a slab in our DFT code (227 atoms): 165 s on 60 vCPUs (AMD EPYC).", "r²SCAN+rVV10 single point of a slab in our DFT code, 2 runs (80 to 147 atoms): 63 to 117 s each on 16 vCPUs (AMD EPYC)."]}